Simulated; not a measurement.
{"subject": "Diffusion of H as an interstitial along the Σ5 (310)[001] symmetric tilt boundary of IrAl (CsCl type)", "series": ["Interstitials diffusing along the Σ5 (310)[001] symmetric tilt boundary of IrAl (CsCl type), in which the moving element changes", "Diffusion of H as an interstitial along grain boundaries of IrAl (CsCl type), in which the boundary changes"], "method": "Plane-wave PAW r²SCAN, at a cutoff of 570 eV, with no spin–orbit coupling, zero-point energy, tunnelling or entropy. The periodic cell has 156 sites and one defect, 9.0 Å from its images. Its size is fixed, as are the atoms at its second boundary, 12.8 Å away. The perfect crystal's cell has 128 sites, and meshes that are about as dense. A learned potential proposed the defect's forms and the hops between them, some of several atoms at once, within about 4.5 Å of the boundary. An optimiser of ours then relaxed on r²SCAN's forces the forms that might be lowest, and the forms and saddles of the lowest routes, aiming at 0.03 eV/Å, on 4 k-points and with a Gaussian smearing of 0.25 eV. Those runs had no spin. Hops in which atoms pass from site to site in a ring round the cell, or that take an antisite about half its width from the rest of the defect, were left out. Each relaxed hop was traced from end to end, in steps that move no atom by more than about 0.7 Å, so a short one may have no points but its ends and its top. No frequencies were calculated. Each energy is a single point on 26 k-points, with a search for lower electronic states, extrapolated from a smearing of 0.15 eV. There the program solves a few k-points and interpolates to the rest, and the search's trials take a coarser mesh. The other methods are such single points on r²SCAN's deciding structures, on 26 k-points, scaled to their own volume of IrAl: PBEsol (480 eV, lengths × 0.9984) and RPBE (480 eV, lengths × 1.0128). Lengths, charges and moments are r²SCAN's. A route is a chain of hops that carries H on without end, at least partly along the named direction, and its migration barrier is its highest point over that defect's lowest form. Each migration barrier counts from the lowest state in its own cell, so where the boundary binds the mover it can have a higher one than the crystal and still carry more.", "known_errors": "In random cases without a gap, a second search, twice as hard and on another potential, changed the easiest direction's value by 0.03 eV on average (2% of the mean value), and by over 0.1 eV in 4 of 32, and the other direction's by 0.02 eV on average (1% of the mean value), and by over 0.1 eV in 3 of 32. In tests, mostly of metals' grain boundaries, a new search in a cell of about twice the area changed the easiest direction's value by 0.15 eV on average (8% of the mean value), and by over 0.1 eV in 7 of 12, and the other direction's by 0.13 eV on average (6% of the mean value), and by over 0.1 eV in 3 of 11. One ordered boundary or interface at 0 K isn't a real one, which is more disordered and has many routes. Perfect IrAl is barely stable against vacancies, and in r²SCAN slightly unstable. ", "lab_check": "Too few measurements could be compared to pass or fail our migration barriers in conducting compounds. The mean error of r²SCAN was 1.56 eV for 3 loosely measured activation energies of guests in films of TiN (205% of their size, with all of ours too high). Such measurements disagree widely, and a film may have open gaps between its grains.", "clean_boundary": {"method": "r²SCAN", "crystal": "CsCl type", "sigma": 5, "disorientation_deg": 36.87, "energy_J_m2": 1.369, "excess_volume_A": 0.5, "work_of_separation_J_m2": 3.67, "roomiest_hole_radius_A": 2.25, "roomiest_hole_radius_in_the_bulk_A": 1.67, "repeat_in_coincidence_cells": 1, "found_by": "A search of 1,011 trials on interatomic potentials, ranked by the learned PET-MAD, varied the grains' slide, the boundary's number of atoms and its repeat, at the crystal's composition. r²SCAN relaxed the lowest candidates, and this is the lowest of those that ended soundly, or the simplest that ties with it."}, "in_the_perfect_crystal": [{"defect": "H as an interstitial", "searched": {"PET-MAD": {"starts": 19, "forms": 1, "paths": 6}, "r²SCAN": {"forms": 1, "paths": 1}}, "forms": [{"form": "A", "H": {"neighbours_A": {"Ir": [1.67, 1.67], "Al": [2.14, 2.14, 2.14, 2.15]}, "next_atom_beyond_those_A": 3.33, "Voronoi_volume_A3": 7.6, "Bader_charge_e": -0.31}, "over_the_lowest_form_eV": {"r²SCAN": 0.0}}], "main_hops": [{"hop": 1, "between_forms": ["A", "A"], "atoms_that_move_A": [["H", 2.12]], "H_at_the_top": {"neighbours_A": {"Ir": [1.63, 2.16, 2.17], "Al": [1.77, 1.77]}, "next_atom_beyond_those_A": 2.67, "Voronoi_volume_A3": 7.8, "Bader_charge_e": -0.46}, "top_over_its_two_ends_eV": {"r²SCAN": [0.56, 0.56]}, "top_over_the_lowest_form_eV": {"r²SCAN": 0.56}}], "lowest_route_in_any_direction": {"hops_in_a_repeat": 2, "repeat_A": 2.99, "highest_hop": 1, "migration_barrier_eV": {"r²SCAN": 0.56, "PBEsol": 0.56, "RPBE": 0.55}}}], "at_the_boundary": [{"defect": "H as an interstitial", "searched": {"PET-MAD": {"starts": 114, "forms": 23, "paths": 90}, "r²SCAN": {"forms": 7, "paths": 8}}, "forms": [{"form": "A", "H": {"height_A": 0.02, "neighbours_A": {"Ir": [1.79, 1.81, 1.95]}, "next_atom_beyond_those_A": 2.59, "Voronoi_volume_A3": 11.0, "Bader_charge_e": -0.13}, "over_the_lowest_form_eV": {"r²SCAN": 0.0}}, {"form": "B", "H": {"height_A": 0.53, "neighbours_A": {"Ir": [1.62]}, "next_atom_beyond_those_A": 2.18, "Voronoi_volume_A3": 10.1, "Bader_charge_e": -0.3}, "over_the_lowest_form_eV": {"r²SCAN": 0.2}}, {"form": "C", "H": {"height_A": 0.01, "neighbours_A": {"Ir": [1.86, 1.87, 2.12, 2.13], "Al": [2.07]}, "next_atom_beyond_those_A": 2.75, "Voronoi_volume_A3": 9.5, "Bader_charge_e": -0.14}, "over_the_lowest_form_eV": {"r²SCAN": 0.35}}, {"form": "D", "H": {"height_A": 1.51, "neighbours_A": {"Ir": [1.75, 1.82], "Al": [2.12, 2.12, 2.13, 2.13]}, "next_atom_beyond_those_A": 3.3, "Voronoi_volume_A3": 8.1, "Bader_charge_e": -0.33}, "over_the_lowest_form_eV": {"r²SCAN": 0.61}}, {"form": "E", "H": {"height_A": 0.0, "neighbours_A": {"Ir": [1.62], "Al": [2.07, 2.07, 2.07, 2.07]}, "next_atom_beyond_those_A": 2.94, "Voronoi_volume_A3": 9.4, "Bader_charge_e": -0.51}, "over_the_lowest_form_eV": {"r²SCAN": 0.74}}, {"form": "F", "H": {"height_A": 0.0, "neighbours_A": {"Ir": [1.68, 1.68], "Al": [1.95, 1.95]}, "next_atom_beyond_those_A": 2.82, "Voronoi_volume_A3": 8.9, "Bader_charge_e": -0.47}, "over_the_lowest_form_eV": {"r²SCAN": 0.74}}, {"form": "G", "H": {"height_A": 0.92, "neighbours_A": {"Ir": [1.7, 1.76], "Al": [1.94, 1.94]}, "next_atom_beyond_those_A": 2.78, "Voronoi_volume_A3": 9.2, "Bader_charge_e": -0.44}, "over_the_lowest_form_eV": {"r²SCAN": 0.83}}], "main_hops": [{"hop": 1, "between_forms": ["A", "C"], "atoms_that_move_A": [["H", 1.74]], "H_at_the_top": {"height_A": 0.0, "neighbours_A": {"Ir": [1.73, 1.73]}, "next_atom_beyond_those_A": 2.44, "Voronoi_volume_A3": 9.9, "Bader_charge_e": -0.04}, "top_over_its_two_ends_eV": {"r²SCAN": [0.39, 0.04]}, "top_over_the_lowest_form_eV": {"r²SCAN": 0.39}}, {"hop": 2, "between_forms": ["A", "C"], "atoms_that_move_A": [["H", 2.01]], "H_at_the_top": {"height_A": 0.01, "neighbours_A": {"Ir": [1.73, 1.74]}, "next_atom_beyond_those_A": 2.42, "Voronoi_volume_A3": 9.9, "Bader_charge_e": -0.04}, "top_over_its_two_ends_eV": {"r²SCAN": [0.39, 0.04]}, "top_over_the_lowest_form_eV": {"r²SCAN": 0.39}}, {"hop": 3, "between_forms": ["E", "D"], "atoms_that_move_A": [["H", 1.95]], "H_at_the_top": {"height_A": 0.8, "neighbours_A": {"Ir": [1.61], "Al": [1.9, 1.9]}, "next_atom_beyond_those_A": 2.36, "Voronoi_volume_A3": 9.6, "Bader_charge_e": -0.44}, "top_over_its_two_ends_eV": {"r²SCAN": [0.16, 0.29]}, "top_over_the_lowest_form_eV": {"r²SCAN": 0.9}}, {"hop": 4, "between_forms": ["A", "D"], "atoms_that_move_A": [["H", 2.63]], "H_at_the_top": {"height_A": 1.24, "neighbours_A": {"Ir": [1.6], "Al": [1.88, 1.88]}, "next_atom_beyond_those_A": 2.36, "Voronoi_volume_A3": 9.2, "Bader_charge_e": -0.46}, "top_over_its_two_ends_eV": {"r²SCAN": [0.97, 0.36]}, "top_over_the_lowest_form_eV": {"r²SCAN": 0.97}}, {"hop": 5, "between_forms": ["F", "G"], "atoms_that_move_A": [["H", 1.23]], "H_at_the_top": {"height_A": 0.49, "neighbours_A": {"Ir": [1.66, 2.14, 2.2], "Al": [1.89, 1.89]}, "next_atom_beyond_those_A": 3.0, "Voronoi_volume_A3": 8.9, "Bader_charge_e": -0.47}, "top_over_its_two_ends_eV": {"r²SCAN": [0.31, 0.23]}, "top_over_the_lowest_form_eV": {"r²SCAN": 1.06}}, {"hop": 6, "between_forms": ["B", "E"], "atoms_that_move_A": [["H", 1.79]], "H_at_the_top": {"height_A": 0.5, "neighbours_A": {"Al": [1.9, 1.9, 2.4, 2.4], "Ir": [1.96, 2.08]}, "next_atom_beyond_those_A": 2.91, "Voronoi_volume_A3": 9.5, "Bader_charge_e": -0.33}, "top_over_its_two_ends_eV": {"r²SCAN": [0.9, 0.36]}, "top_over_the_lowest_form_eV": {"r²SCAN": 1.1}}], "lowest_route_along_[001]": {"hops_in_a_repeat": 2, "repeat_A": {"[001]": 2.99, "[1-30]": 0.0}, "highest_hop": 2, "migration_barrier_eV": {"r²SCAN": 0.39, "PBEsol": 0.31, "RPBE": 0.32}}, "lowest_route_along_[1-30]": {"hops_in_a_repeat": 7, "repeat_A": {"[001]": 0.0, "[1-30]": 9.47}, "highest_hop": 6, "migration_barrier_eV": {"r²SCAN": 1.1, "PBEsol": 1.04, "RPBE": 0.98}}}], "result": {"in the perfect crystal": {"migration_barrier_eV": {"r²SCAN": 0.56, "PBEsol": 0.56, "RPBE": 0.55}}, "along [001]": {"migration_barrier_eV": {"r²SCAN": 0.39, "PBEsol": 0.31, "RPBE": 0.32}}, "along [1-30]": {"migration_barrier_eV": {"r²SCAN": 1.1, "PBEsol": 1.04, "RPBE": 0.98}}, "segregation_energy_eV_negative_if_bound": {"r²SCAN": -1.61, "PBEsol": -1.53, "RPBE": -1.42}, "easiest_top_over_the_lowest_state_in_the_perfect_crystal_eV": {"r²SCAN": -1.23, "PBEsol": -1.22, "RPBE": -1.1}, "easiest_direction_less_the_perfect_crystal_eV": {"r²SCAN": -0.18, "PBEsol": -0.24, "RPBE": -0.23}, "agreement": "The methods agree on the sign. In r²SCAN, PBEsol and RPBE the migration barrier is lower along the boundary. They span 0.06 eV, or 25% of the largest.", "with_the_segregation_energy_counted": {"about": "That difference plus the segregation energy is the change in the activation energy of the flux that this defect carries, while it's dilute and in equilibrium with the perfect crystal. A strongly bound one soon fills its sites, and then gains less. Another defect may carry more.", "easiest_direction_less_the_perfect_crystal_eV": {"r²SCAN": -1.79, "PBEsol": -1.78, "RPBE": -1.66}, "agreement": "The methods agree on the sign. In r²SCAN, PBEsol and RPBE that flux has a lower activation energy along the boundary. They span 0.13 eV, or 7% of the largest."}, "log10_rates": {"about": "The common logarithm of (kT/h) exp(−E/kT), per second, with that migration barrier as E. The prefactor is assumed, and entropies and correlation are left out, so it may be off by a few powers of ten. It's for a defect that is already there.", "at_100_C": {"easiest direction": {"r²SCAN": 7.6, "PBEsol": 8.7, "RPBE": 8.6, "spread": 1.1}, "perfect crystal": {"r²SCAN": 5.3, "PBEsol": 5.3, "RPBE": 5.5, "spread": 0.2}}, "at_400_C": {"easiest direction": {"r²SCAN": 10.2, "PBEsol": 10.8, "RPBE": 10.8, "spread": 0.6}, "perfect crystal": {"r²SCAN": 9.0, "PBEsol": 9.0, "RPBE": 9.0, "spread": 0.0}}}}, "structures": {"of": "H as an interstitial, at the boundary, relaxed in r²SCAN", "cell_A": [[8.9808, 0.0, 0.0], [0.0, 9.4666, 0.0], [0.0, 0.0, 25.6128]], "boundary_at_z_A": 12.81, "symbols": "Al Ir Ir Al Al Al Al Ir Al Ir Ir Al Al Al Al Ir Al Ir Ir Al Al Al Al Ir Ir Ir Al Al Ir Al Ir Ir Al Al Ir Ir Al Ir Al Al Ir Ir Al Al Ir Al Ir Ir Al Al Ir Ir Al Al Ir Al Ir Ir Al Al Ir Ir Al Ir Al Al Ir Ir Ir Ir Al Al Ir Al Ir Ir Al Al Ir Ir Al Ir Al Al Ir Ir Al Al Ir Al Ir Ir Al Al Ir Ir Al Al Ir Al Ir Ir Al Al Ir Ir Al Ir Al Al Ir Ir Ir Ir Al Al Ir Al Ir Ir Al Al Ir Ir Al Ir Al Al Ir Ir Al Al Ir Al Ir Ir Al Al Ir Ir Al Al Ir Al Ir Ir Al Al Ir Ir Al Ir Al Al Ir Ir H", "lowest_form_A": [[1.5, 4.19, 0.0], [0.0, 9.08, 0.0], [0.0, 6.04, 1.29], [1.5, 1.36, 1.3], [1.5, 7.98, 1.96], [1.5, 7.98, 23.66], [1.5, 1.36, 24.31], [0.0, 6.04, 24.32], [4.49, 4.19, 0.0], [2.99, 9.08, 0.0], [2.99, 6.04, 1.29], [4.49, 1.36, 1.3], [4.49, 7.98, 1.96], [4.49, 7.98, 23.66], [4.49, 1.36, 24.31], [2.99, 6.04, 24.32], [7.48, 4.19, 0.0], [5.99, 9.08, 0.0], [5.99, 6.04, 1.29], [7.48, 1.36, 1.3], [7.48, 7.98, 1.96], [7.48, 7.98, 23.66], [7.48, 1.36, 24.31], [5.99, 6.04, 24.32], [0.0, 3.26, 2.09], [0.0, 0.39, 3.08], [1.5, 5.18, 3.08], [1.5, 2.36, 3.99], [0.0, 7.09, 4.05], [1.5, 8.96, 4.98], [0.0, 4.24, 4.99], [0.0, 1.41, 5.9], [1.5, 6.16, 5.91], [1.5, 3.3, 6.88], [0.0, 8.05, 6.9], [-0.0, 5.22, 7.8], [1.5, 0.51, 7.82], [-0.0, 2.37, 8.74], [1.5, 7.1, 8.81], [1.48, 4.3, 9.7], [-0.0, 9.06, 9.71], [-0.0, 6.2, 10.71], [1.47, 1.47, 10.82], [1.49, 8.09, 11.5], [0.0, 3.41, 11.51], [1.52, 5.24, 12.81], [0.01, 0.37, 12.8], [0.0, 3.42, 14.11], [1.49, 8.1, 14.11], [1.47, 1.48, 14.79], [-0.0, 6.21, 14.9], [-0.0, 9.07, 15.9], [1.48, 4.3, 15.92], [1.5, 7.11, 16.81], [-0.0, 2.38, 16.87], [1.5, 0.51, 17.8], [-0.0, 5.23, 17.81], [0.0, 8.06, 18.72], [1.5, 3.31, 18.73], [1.5, 6.16, 19.7], [0.0, 1.41, 19.72], [0.0, 4.24, 20.63], [1.5, 8.96, 20.63], [0.0, 7.09, 21.57], [1.5, 2.36, 21.62], [1.5, 5.18, 22.53], [0.0, 0.39, 22.53], [0.0, 3.26, 23.52], [3.0, 3.26, 2.09], [2.99, 0.39, 3.08], [4.49, 5.18, 3.08], [4.49, 2.36, 3.99], [2.99, 7.09, 4.05], [4.49, 8.96, 4.98], [2.99, 4.24, 4.99], [2.99, 1.41, 5.9], [4.49, 6.16, 5.91], [4.49, 3.3, 6.88], [2.99, 8.06, 6.9], [2.99, 5.22, 7.8], [4.49, 0.51, 7.82], [2.99, 2.38, 8.75], [4.49, 7.1, 8.81], [4.51, 4.3, 9.7], [2.99, 9.08, 9.72], [2.99, 6.2, 10.7], [4.52, 1.47, 10.82], [4.5, 8.09, 11.5], [2.99, 3.41, 11.46], [4.47, 5.24, 12.81], [3.0, 0.28, 12.8], [2.99, 3.43, 14.16], [4.5, 8.1, 14.11], [4.52, 1.48, 14.79], [2.99, 6.22, 14.91], [3.0, 9.09, 15.89], [4.51, 4.3, 15.92], [4.49, 7.11, 16.81], [3.0, 2.38, 16.87], [4.49, 0.51, 17.8], [3.0, 5.23, 17.81], [2.99, 8.06, 18.71], [4.49, 3.31, 18.73], [4.49, 6.16, 19.7], [2.99, 1.41, 19.71], [2.99, 4.24, 20.62], [4.49, 8.96, 20.63], [2.99, 7.09, 21.56], [4.49, 2.36, 21.62], [4.49, 5.18, 22.53], [2.99, 0.39, 22.53], [2.99, 3.26, 23.52], [5.99, 3.26, 2.09], [5.99, 0.39, 3.08], [7.48, 5.18, 3.08], [7.48, 2.36, 3.99], [5.99, 7.09, 4.05], [7.48, 8.96, 4.98], [5.99, 4.24, 4.99], [5.99, 1.41, 5.9], [7.48, 6.16, 5.91], [7.48, 3.3, 6.88], [5.99, 8.05, 6.9], [5.99, 5.22, 7.8], [7.48, 0.5, 7.81], [5.99, 2.37, 8.74], [7.48, 7.1, 8.81], [7.48, 4.28, 9.72], [5.99, 9.06, 9.71], [5.99, 6.2, 10.71], [7.48, 1.48, 10.86], [7.48, 8.1, 11.51], [5.98, 3.41, 11.51], [7.49, 5.26, 12.81], [5.99, 0.37, 12.8], [5.98, 3.42, 14.11], [7.48, 8.11, 14.11], [7.49, 1.49, 14.75], [5.99, 6.21, 14.9], [5.99, 9.07, 15.9], [7.48, 4.29, 15.9], [7.48, 7.1, 16.81], [5.99, 2.38, 16.87], [7.48, 0.51, 17.8], [5.99, 5.23, 17.81], [5.99, 8.06, 18.72], [7.48, 3.31, 18.73], [7.48, 6.16, 19.7], [5.99, 1.41, 19.72], [5.99, 4.24, 20.62], [7.48, 8.96, 20.63], [5.99, 7.09, 21.57], [7.48, 2.36, 21.62], [7.48, 5.18, 22.53], [5.99, 0.39, 22.53], [5.99, 3.26, 23.52], [3.0, 2.23, 12.83]], "top_of_the_easiest_route_A": [[1.5, 4.19, 0.0], [0.0, 9.08, 0.0], [0.0, 6.04, 1.29], [1.5, 1.36, 1.3], [1.5, 7.98, 1.96], [1.5, 7.98, 23.66], [1.5, 1.36, 24.31], [0.0, 6.04, 24.32], [4.49, 4.19, 0.0], [2.99, 9.08, 0.0], [2.99, 6.04, 1.29], [4.49, 1.36, 1.3], [4.49, 7.98, 1.96], [4.49, 7.98, 23.66], [4.49, 1.36, 24.31], [2.99, 6.04, 24.32], [7.48, 4.19, 0.0], [5.99, 9.08, 0.0], [5.99, 6.04, 1.29], [7.48, 1.36, 1.3], [7.48, 7.98, 1.96], [7.48, 7.98, 23.66], [7.48, 1.36, 24.31], [5.99, 6.04, 24.32], [0.0, 3.26, 2.09], [0.0, 0.39, 3.08], [1.5, 5.18, 3.08], [1.5, 2.36, 3.99], [0.0, 7.09, 4.05], [1.5, 8.96, 4.98], [0.0, 4.24, 4.99], [0.0, 1.41, 5.9], [1.5, 6.16, 5.91], [1.5, 3.3, 6.88], [0.0, 8.05, 6.9], [-0.0, 5.22, 7.8], [1.5, 0.51, 7.82], [-0.0, 2.37, 8.75], [1.5, 7.1, 8.81], [1.48, 4.3, 9.69], [0.0, 9.06, 9.72], [-0.0, 6.2, 10.72], [1.48, 1.47, 10.84], [1.5, 8.1, 11.5], [0.01, 3.42, 11.5], [1.52, 5.23, 12.81], [0.0, 0.37, 12.8], [0.02, 3.42, 14.11], [1.5, 8.1, 14.11], [1.49, 1.47, 14.76], [0.0, 6.21, 14.9], [0.0, 9.07, 15.9], [1.48, 4.31, 15.92], [1.5, 7.11, 16.81], [-0.0, 2.38, 16.87], [1.5, 0.51, 17.8], [-0.0, 5.23, 17.82], [0.0, 8.06, 18.72], [1.5, 3.31, 18.73], [1.5, 6.16, 19.7], [0.0, 1.41, 19.72], [0.0, 4.24, 20.63], [1.5, 8.96, 20.63], [0.0, 7.09, 21.57], [1.5, 2.36, 21.62], [1.5, 5.18, 22.53], [0.0, 0.39, 22.53], [0.0, 3.26, 23.52], [3.0, 3.26, 2.09], [2.99, 0.39, 3.08], [4.49, 5.18, 3.08], [4.49, 2.36, 3.99], [2.99, 7.09, 4.05], [4.49, 8.96, 4.98], [2.99, 4.24, 4.99], [2.99, 1.41, 5.9], [4.49, 6.16, 5.91], [4.49, 3.3, 6.88], [3.0, 8.06, 6.9], [2.99, 5.22, 7.8], [4.49, 0.51, 7.82], [2.99, 2.38, 8.75], [4.49, 7.1, 8.8], [4.5, 4.29, 9.7], [3.0, 9.07, 9.72], [2.99, 6.2, 10.71], [4.51, 1.46, 10.82], [4.5, 8.1, 11.5], [3.01, 3.38, 11.46], [4.5, 5.32, 12.81], [2.99, 0.33, 12.8], [3.01, 3.39, 14.15], [4.5, 8.11, 14.11], [4.51, 1.46, 14.79], [3.0, 6.21, 14.9], [3.0, 9.08, 15.9], [4.5, 4.3, 15.92], [4.49, 7.11, 16.81], [2.99, 2.39, 16.87], [4.49, 0.51, 17.8], [3.0, 5.23, 17.81], [3.0, 8.06, 18.72], [4.49, 3.31, 18.73], [4.49, 6.16, 19.7], [3.0, 1.41, 19.71], [2.99, 4.24, 20.62], [4.49, 8.96, 20.63], [2.99, 7.09, 21.57], [4.49, 2.36, 21.62], [4.49, 5.18, 22.53], [2.99, 0.39, 22.53], [2.99, 3.26, 23.52], [5.99, 3.26, 2.09], [5.99, 0.39, 3.08], [7.48, 5.18, 3.08], [7.48, 2.36, 3.99], [5.99, 7.09, 4.05], [7.48, 8.96, 4.98], [5.99, 4.24, 4.99], [5.99, 1.41, 5.9], [7.48, 6.16, 5.91], [7.48, 3.3, 6.88], [5.99, 8.05, 6.9], [5.99, 5.22, 7.8], [7.49, 0.5, 7.81], [5.99, 2.37, 8.75], [7.49, 7.1, 8.81], [7.49, 4.29, 9.71], [5.99, 9.06, 9.71], [5.99, 6.2, 10.71], [7.49, 1.48, 10.85], [7.49, 8.1, 11.5], [6.0, 3.41, 11.5], [7.49, 5.25, 12.81], [6.0, 0.37, 12.8], [6.0, 3.42, 14.12], [7.49, 8.11, 14.11], [7.49, 1.49, 14.76], [5.99, 6.21, 14.9], [5.99, 9.07, 15.9], [7.49, 4.3, 15.9], [7.49, 7.1, 16.81], [5.99, 2.38, 16.87], [7.49, 0.51, 17.8], [5.99, 5.23, 17.81], [5.99, 8.06, 18.72], [7.48, 3.31, 18.73], [7.48, 6.16, 19.71], [5.99, 1.41, 19.72], [5.99, 4.24, 20.62], [7.48, 8.96, 20.63], [5.99, 7.09, 21.57], [7.48, 2.36, 21.62], [7.48, 5.18, 22.53], [5.99, 0.39, 22.53], [5.99, 3.26, 23.52], [4.02, 2.94, 12.81]]}, "run_times": ["search for forms and paths on the learned potential PET-MAD (157 atoms): 1,231 s on 16 vCPUs (AMD EPYC).", "r²SCAN relaxations of forms, paths and saddles in the DFT code, 17 runs (129 to 157 atoms): 241 to 2,499 s each on 8 vCPUs (AMD EPYC, Intel Xeon).", "search for forms and paths on the learned potential PET-MAD, 6 runs (129 to 157 atoms): 2 to 318 s each on 8 vCPUs (AMD EPYC, Intel Xeon).", "r²SCAN single point, with a search for lower electronic states, in the DFT code, 13 runs (157 atoms): 40 to 58 s each on one H100.", "PBEsol stresses of the perfect crystal, for its lattice, in the DFT code (2 atoms): 8 s on 16 vCPUs (AMD EPYC).", "PBEsol single point, with a search for lower electronic states, in the DFT code, 7 runs (129 to 157 atoms): 20 to 37 s each on one H100.", "RPBE stresses of the perfect crystal, for its lattice, in the DFT code (2 atoms): 8 s on 16 vCPUs (AMD EPYC).", "RPBE single point, with a search for lower electronic states, in the DFT code, 7 runs (129 to 157 atoms): 21 to 32 s each on one H100.", "r²SCAN single point, with a search for lower electronic states, in the DFT code, 4 runs (128 to 156 atoms): 322 to 1,045 s each on 16 vCPUs (AMD EPYC, Intel Xeon).", "PBEsol single point, with a search for lower electronic states, in the DFT code (156 atoms): 423 s on 16 vCPUs (Intel Xeon).", "RPBE single point, with a search for lower electronic states, in the DFT code (156 atoms): 321 s on 16 vCPUs (Intel Xeon).", "PBEsol single point, with a search for lower electronic states, in the DFT code (128 atoms): 20 s on one H200.", "RPBE single point, with a search for lower electronic states, in the DFT code (128 atoms): 28 s on one H200."]}